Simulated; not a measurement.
{"series": "Adsorption of light diatomic gases on hydroxylated monoclinic ZrO₂(-111), with 4.5 bridging OH per nm²", "what_changes": "the molecule", "about": "These values are gathered from the members' own records, and the series may have further members that aren't given here. A pair of members is compared in the methods that have both. The methods disagree on it if two put it in opposite orders, each by more than any stated margin, and it's otherwise too close to tell if one is within that margin. Signs are counted likewise. A percentage is null where the mean size is within the margin. Agreement between methods doesn't show that they're right.", "quantities": [{"quantity": "adsorption energy, in eV", "methods_and_checks": ["Plane-wave PAW DFT, with one adsorbate in a periodic slab's cell. A learned potential proposed the poses, r²SCAN+rVV10 relaxed the best, and the other functionals took its lowest structure, which they relaxed again on metals and left as it was elsewhere, so another form may be lower in them. Each value is for the lowest structure found in which the adsorbate stays whole, counted from the clean slab and the free adsorbate, and is negative for binding. A member that reacted in every start, or in effect in its lowest structure, is missing. Reactions weren't searched for and no barrier was calculated, so a member with no remark on a lower product may be only metastable too. Members can also differ in their cell, as each one's coverage shows, and unlike surfaces in their slab's thickness and in how fully they're ended."], "members": [{"member": "H2", "note": "0.8 per nm²; H partly bonded to the surface's Zr at 2.58 Å; its class is unchecked against measurements", "r²SCAN+rVV10": -0.18, "rev-vdW-DF2": -0.14, "RPBE-D3": -0.13, "HSE06-D3": -0.19, "ωB97M-V": -0.19}, {"member": "N2", "note": "0.8 per nm²; N bonded to the surface's Zr at 2.64 Å; its class is unchecked against measurements", "r²SCAN+rVV10": -0.34, "rev-vdW-DF2": -0.27, "RPBE-D3": -0.2, "HSE06-D3": -0.32, "ωB97M-V": -0.33}, {"member": "CO", "note": "0.8 per nm²; C bonded to the surface's Zr at 2.60 Å; its class is unchecked against measurements", "r²SCAN+rVV10": -0.51, "rev-vdW-DF2": -0.44, "RPBE-D3": -0.34, "HSE06-D3": -0.49, "ωB97M-V": -0.47}, {"member": "NO", "note": "0.8 per nm²; N bonded to the surface's Zr at 2.52 Å; its class is unchecked against measurements", "r²SCAN+rVV10": -0.51, "rev-vdW-DF2": -0.46, "RPBE-D3": -0.33, "HSE06-D3": -0.4, "ωB97M-V": -0.39}, {"member": "O2", "note": "0.8 per nm²; O bonded to the surface's Zr at 2.71 Å; its class is unchecked against measurements", "r²SCAN+rVV10": -0.26, "rev-vdW-DF2": -0.19, "RPBE-D3": -0.1, "HSE06-D3": -0.17, "ωB97M-V": -0.22}], "agreement": {"margin": 0.05, "all methods": {"on_each_member's_sign": {"agree": 5, "disagree": 0}, "on_each_pair's_order": {"agree": 8, "disagree": 0, "too_close_to_tell": 2}}, "rev-vdW-DF2 against r²SCAN+rVV10": {"on_each_member's_sign": {"agree": 5, "disagree": 0}, "on_each_pair's_order": {"agree": 8, "disagree": 0, "too_close_to_tell": 2}, "mean_difference": 0.06, "mean_absolute_difference_as_percent_of_the_mean_size": 16.7, "mean_absolute_difference_in_changes_between_members_as_percent_of_their_mean_size": 8.8}, "RPBE-D3 against r²SCAN+rVV10": {"on_each_member's_sign": {"agree": 5, "disagree": 0}, "on_each_pair's_order": {"agree": 8, "disagree": 0, "too_close_to_tell": 2}, "mean_difference": 0.14, "mean_absolute_difference_as_percent_of_the_mean_size": 38.9, "mean_absolute_difference_in_changes_between_members_as_percent_of_their_mean_size": 31.9}, "HSE06-D3 against r²SCAN+rVV10": {"on_each_member's_sign": {"agree": 5, "disagree": 0}, "on_each_pair's_order": {"agree": 8, "disagree": 0, "too_close_to_tell": 2}, "mean_difference": 0.046, "mean_absolute_difference_as_percent_of_the_mean_size": 13.9, "mean_absolute_difference_in_changes_between_members_as_percent_of_their_mean_size": 34.1}, "ωB97M-V against r²SCAN+rVV10": {"on_each_member's_sign": {"agree": 5, "disagree": 0}, "on_each_pair's_order": {"agree": 8, "disagree": 0, "too_close_to_tell": 2}, "mean_difference": 0.04, "mean_absolute_difference_as_percent_of_the_mean_size": 12.2, "mean_absolute_difference_in_changes_between_members_as_percent_of_their_mean_size": 31.9}}}]}